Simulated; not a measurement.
{"material": "Pnma SnSe(100) on Pnma CuSbS₂(001)", "family": "junctions of semiconductors and insulators", "design": {"substrate": "CuSbS2", "film": "SnSe", "fit": 1}, "method": "One abrupt interface between two stoichiometric slabs in vacuum, at 0 K, with the film strained to the substrate. Indices are on the axes of each space group's standard setting. Each crystal was relaxed beforehand in r²SCAN+rVV10 in VASP. The learned potential PET-MAD ranked its faces and endings, and with D3 chose the arrangement, and but for magnetic metals and some other magnets set the film's thinning and inner displacements and each slab's far face, which DFT holds as they are. r²SCAN+rVV10 in our DFT code (PAW, 480 eV, dipole correction) relaxed up to 6 Å on each side of the interface, and the same atoms of each slab alone, for up to three pairs of endings. The values are those of the pair with the highest work of separation less the cost of its two cuts, which is the potential's less what the bare slabs gain in DFT. Band edges are those of the unstrained bulk crystals in HSE06, plus any spin–orbit shift from r²SCAN in VASP, lined up by the atoms' potentials in each slab's middle, and followed to the interface along any field there.", "check_against_measurements": {"summary": "The valence offsets were compared with published measurements on 103 pairs, whatever face was measured, and the conduction offsets on 40, many of them derived from measured gaps. They were 0.91 and 0.93 eV off (root mean square). Half of the valence offsets were within 0.38 eV, but 19 missed by over 1 eV, and the worst by 3.9 eV. Sorted afterwards, those with a face that is said to be made neutral by a partly filled plane, or with a warning of a field, did no better than predicting no change, and those with a gap of over 6 eV were about 1.2 eV off. The work and the dipole are unchecked. About a fifth of the library was added after this comparison: most of its magnets, ordered alloys and semimetals, every crystal of over 24 atoms, and those with Pr, Nd or a noble gas.", "properties": {"valence offset": {"bar": "missed, with a mean error in a change of 0.92 eV, against a bar of 0.35 and 1.76 for predicting no change", "least_change_taken_as_resolved": "0.95 eV"}, "conduction offset": {"bar": "missed, with a mean error in a change of 0.70 eV, against a bar of 0.35 and 1.42 for predicting no change", "least_change_taken_as_resolved": "0.95 eV"}}}, "warnings": ["Nothing tests how far the two crystals would react in time, or whether this interface could be grown. Other faces, endings or oxygen contents can give very different values."], "substrate": {"formula": "CuSbS2", "space_group": "Pnma", "lattice_lengths_A": [6.042, 3.769, 14.415], "face": "(001)", "cells_in_the_ending": 1, "outer_planes_before_relaxing": "CuS, S at 1.2 Å, Sb at 1.7 Å", "on_the_relaxed_bare_face": "each element's outermost atom lies at a depth of 0.0 Å for S, 0.6 Å for Cu and 1.6 Å for Sb", "hse06_gap_eV": 1.64, "r2scan_rvv10_gap_without_spin_orbit_coupling_eV": 1.0, "spin_orbit_coupling_included": true, "bare_ionisation_energy_eV": 5.86, "bare_electron_affinity_eV": 4.22}, "film": {"formula": "SnSe", "space_group": "Pnma", "lattice_lengths_A": [11.486, 4.112, 4.608], "face": "(100)", "cells_in_the_ending": 1, "outer_planes_before_relaxing": "Sn, Se at 0.3 Å, Se at 2.7 Å", "on_the_relaxed_bare_face": "each element's outermost atom lies at a depth of 0.0 Å for Sn and 0.3 Å for Se", "note": "The lattice lengths are the unstrained crystal's, and the bare levels the strained film's.", "hse06_gap_eV": 0.98, "r2scan_rvv10_gap_without_spin_orbit_coupling_eV": 0.84, "spin_orbit_coupling_included": true, "bare_ionisation_energy_eV": 4.71, "bare_electron_affinity_eV": 3.73}, "fit": "6 cells of SnSe(100) on 5 of CuSbS₂(001), with [01-2] along [120], in 113.9 Å² and 256 atoms; the film is strained by +4.7% and −4.3% in the plane and +0.2% along its normal", "values": {"valence_offset_eV": 0.74, "conduction_offset_eV": 0.08, "work_of_separation_J_per_m2": 0.44, "shortest_distance_across_A": 2.52, "interface_dipole_eV": -0.41, "alignment": "between types I and II, as the two conduction edges are nearly level"}, "standard_errors": {"work_of_separation_J_per_m2": 0.03, "valence_offset_eV": 0.22, "conduction_offset_eV": 0.22, "interface_dipole_eV": 0.16, "shortest_distance_across_A": 0.43}, "definitions": {"valence_offset_eV": "The film's valence edge less the substrate's.", "conduction_offset_eV": "The film's conduction edge less the substrate's.", "work_of_separation_J_per_m2": "The energy to part the interface into two relaxed slabs, with the film still strained.", "shortest_distance_across_A": "The shortest distance between an atom of the substrate and one of the film.", "interface_dipole_eV": "How far joining raises the film's levels against the substrate's, from where a common vacuum level puts them.", "standard_errors": "Rough allowances for tied endings, a field in a slab, charge in r²SCAN's bands or a semimetal's gap on the k-mesh. They aren't statistical, and leave out the method's own error."}, "search": ["the learned potential PET-MAD, with D3's dispersion, relaxed 32 placings of 2 pairs of endings, and has a work of separation of 0.43 J/m² for this one", "CuSbS₂ ends, before relaxing and in one cell of its face, in CuS, S at 1.2 Å, Sb at 1.7 Å", "SnSe ends, before relaxing and in one cell of its face, in Sn, Se at 0.3 Å, Se at 2.7 Å"], "other_endings": ["in the same DFT with CuSbS₂ ending in Sb, S at 0.5 Å, CuS at 1.6 Å, which ranks 0.05 J/m² behind: valence offset +0.31 eV, conduction offset −0.35 eV, dipole −0.08 eV and work of separation 0.39 J/m², with a bare ionisation energy of 5.10 eV for CuSbS₂ and Sn–Sb nearest across (its joined cell's furthest atom, of Sb, moved 0.19 Å)", "another pair of endings ties with the first, in this ranking or in the potential's alone, so its values could have come first"], "bonding": "shortest distance across 2.52 Å (Se–Cu, the film's atom first); contacts within 1.17 times their covalent radii and 0.7 Å of both atoms' shortest: Se–Cu 0.9 per nm² at 2.52 Å, Sn–Cu 1.8 per nm² at 2.70–2.73 Å", "structure": {"cell_A": [[-7.538, 6.042, 0.0], [-3.769, -12.085, 0.0], [0.0, 0.0, 64.0]], "symbols": "S Cu S Sb Sb S Cu S S Cu S Sb Sb S Cu S S Cu S Sb Sb S Cu S S Cu S Sb Sb S Cu S S Cu S Sb Sb S Cu S S Cu S Sb Sb S Cu S S Cu S Sb Sb S Cu S S Cu S Sb Sb S Cu S S Cu S Sb Sb S Cu S S Cu S Sb Sb S Cu S S Cu S Sb Sb S Cu S S Cu S Sb Sb S Cu S S Cu S Sb Sb S Cu S S Cu S Sb Sb S Cu S S Cu S Sb Sb S Cu S S Cu S Sb Sb S Cu S S Cu S Sb Sb S Cu S S Cu S Sb Sb S Cu S S Cu S Sb Sb S Cu S S Cu S Sb Sb S Cu S Sn Se Se Sn Sn Se Se Sn Sn Se Se Sn Sn Se Se Sn Sn Se Se Sn Sn Se Se Sn Sn Se Se Sn Sn Se Se Sn Sn Se Se Sn Sn Se Se Sn Sn Se Se Sn Sn Se Se Sn Sn Se Se Sn Sn Se Se Sn Sn Se Se Sn Sn Se Se Sn Sn Se Se Sn Sn Se Se Sn Sn Se Se Sn Sn Se Se Sn Sn Se Se Sn Sn Se Se Sn Sn Se Se Sn Sn Se Se Sn", "substrate_atoms": 160, "positions_from_the_learned_potential_A": [[-6.6, -3.7, 7.12], [-6.59, -1.6, 7.79], [-4.71, -0.57, 8.21], [-4.71, -4.23, 8.76], [-6.6, -1.6, 10.74], [-6.6, -5.26, 11.2], [-4.71, -4.54, 12.27], [-4.71, -2.26, 12.36], [-4.71, -5.28, 14.42], [-4.71, -1.52, 14.51], [-6.6, -2.27, 15.59], [-6.6, -4.67, 16.08], [-4.71, -1.37, 17.91], [-4.71, -3.77, 18.39], [-6.6, -4.53, 19.48], [-6.6, -0.76, 19.56], [-6.6, -3.78, 21.63], [-6.6, -1.51, 21.72], [-4.71, -0.75, 22.8], [-4.71, -4.39, 23.28], [-6.6, -1.65, 25.12], [-6.6, -5.29, 25.6], [-4.71, -4.54, 26.69], [-4.71, -2.26, 26.77], [-4.71, -5.28, 28.84], [-4.71, -1.52, 28.92], [-6.59, -2.26, 29.99], [-6.58, -4.65, 30.43], [-4.69, -1.21, 32.35], [-4.59, -3.57, 33.01], [-6.54, -4.51, 33.36], [-6.6, -0.62, 33.96], [-6.6, 2.34, 7.12], [-6.59, 4.45, 7.79], [-8.48, -6.61, 8.21], [-4.71, 1.81, 8.76], [-6.6, 4.44, 10.74], [-6.6, 0.79, 11.2], [-4.71, 1.51, 12.27], [-8.48, -8.31, 12.36], [-4.71, 0.76, 14.42], [-8.48, -7.56, 14.51], [-6.6, 3.77, 15.59], [-6.6, 1.37, 16.08], [-8.48, -7.41, 17.91], [-4.71, 2.27, 18.39], [-6.6, 1.52, 19.48], [-6.6, 5.28, 19.56], [-6.6, 2.26, 21.63], [-6.6, 4.54, 21.72], [-8.48, -6.79, 22.8], [-4.71, 1.65, 23.28], [-6.6, 4.39, 25.12], [-6.6, 0.75, 25.6], [-4.71, 1.51, 26.69], [-8.48, -8.31, 26.77], [-4.71, 0.76, 28.84], [-8.48, -7.56, 28.92], [-6.6, 3.78, 29.99], [-6.6, 1.37, 30.43], [-8.5, -7.29, 32.26], [-4.7, 2.44, 32.94], [-6.65, 1.56, 33.47], [-10.37, -6.74, 33.92], [-2.83, -3.7, 7.12], [-2.82, -1.6, 7.79], [-0.94, -0.57, 8.21], [-8.48, 1.81, 8.76], [-2.83, -1.6, 10.74], [-2.83, -5.26, 11.2], [-8.48, 1.51, 12.27], [-0.94, -2.26, 12.36], [-8.48, 0.76, 14.42], [-0.94, -1.52, 14.51], [-2.83, -2.27, 15.59], [-2.83, -4.67, 16.08], [-0.94, -1.37, 17.91], [-8.48, 2.27, 18.39], [-2.83, -4.53, 19.48], [-2.83, -0.76, 19.56], [-2.83, -3.78, 21.63], [-2.83, -1.51, 21.72], [-0.94, -0.75, 22.8], [-8.48, 1.65, 23.28], [-2.83, -1.65, 25.12], [-2.83, -5.29, 25.6], [-8.48, 1.51, 26.69], [-0.94, -2.26, 26.77], [-8.48, 0.76, 28.84], [-0.94, -1.52, 28.92], [-2.83, -2.24, 29.97], [-2.83, -4.61, 30.53], [-0.97, -1.2, 32.33], [-8.59, 2.46, 32.95], [-2.81, -4.4, 34.17], [-2.83, -0.59, 33.98], [-6.6, -9.74, 7.12], [-6.59, -7.64, 7.79], [-4.71, -6.61, 8.21], [-4.71, -10.28, 8.76], [-6.6, -7.64, 10.74], [-2.83, 0.79, 11.2], [-4.71, -10.58, 12.27], [-4.71, -8.31, 12.36], [-4.71, -11.33, 14.42], [-4.71, -7.56, 14.51], [-6.6, -8.31, 15.59], [-2.83, 1.37, 16.08], [-4.71, -7.41, 17.91], [-4.71, -9.82, 18.39], [-2.83, 1.52, 19.48], [-6.6, -6.8, 19.56], [-2.83, 2.26, 21.63], [-6.6, -7.55, 21.72], [-4.71, -6.79, 22.8], [-4.71, -10.43, 23.28], [-6.6, -7.69, 25.12], [-2.83, 0.75, 25.6], [-4.71, -10.58, 26.69], [-4.71, -8.31, 26.77], [-4.71, -11.33, 28.84], [-4.71, -7.56, 28.92], [-6.6, -8.3, 29.99], [-2.83, 1.39, 30.47], [-4.68, -7.29, 32.32], [-4.69, -9.65, 33.01], [-2.82, 1.65, 33.85], [-6.6, -6.68, 33.87], [-10.37, -3.7, 7.12], [-2.82, -7.64, 7.79], [-8.48, -0.57, 8.21], [-8.48, -4.23, 8.76], [-2.83, -7.64, 10.74], [-10.36, -5.26, 11.2], [-8.48, -4.54, 12.27], [-8.48, -2.26, 12.36], [-8.48, -5.28, 14.42], [-8.48, -1.52, 14.51], [-2.83, -8.31, 15.59], [-10.36, -4.67, 16.08], [-8.48, -1.37, 17.91], [-8.48, -3.77, 18.39], [-10.36, -4.53, 19.48], [-2.83, -6.8, 19.56], [-10.36, -3.78, 21.63], [-2.83, -7.55, 21.72], [-8.48, -0.75, 22.8], [-8.48, -4.39, 23.28], [-2.83, -7.69, 25.12], [-10.36, -5.29, 25.6], [-8.48, -4.54, 26.69], [-8.48, -2.26, 26.77], [-8.48, -5.28, 28.84], [-8.48, -1.52, 28.92], [-2.83, -8.3, 29.98], [-10.36, -4.64, 30.47], [-8.47, -1.21, 32.32], [-8.5, -3.58, 32.94], [-10.33, -4.52, 33.77], [-2.81, -6.66, 33.94], [-3.01, 0.12, 56.88], [-4.41, -10.49, 56.57], [-3.47, 0.09, 54.19], [-3.95, -10.48, 53.88], [-1.77, -0.15, 51.14], [-9.76, -4.67, 50.8], [-1.28, -0.14, 48.41], [-10.25, -4.69, 48.08], [-2.9, 0.16, 45.38], [-4.32, -10.42, 45.04], [-3.38, 0.16, 42.66], [-3.84, -10.41, 42.32], [-1.66, -0.1, 39.57], [-9.69, -4.63, 39.27], [-1.17, -0.06, 36.9], [-10.17, -4.58, 36.57], [-7.4, 1.12, 56.88], [-5.03, 2.61, 56.57], [-7.87, 1.1, 54.19], [-4.58, 2.61, 53.88], [-6.16, 0.86, 51.14], [-6.62, -9.71, 50.8], [-5.68, 0.87, 48.41], [-3.34, 2.36, 48.08], [-7.3, 1.17, 45.38], [-4.95, 2.67, 45.04], [-7.78, 1.17, 42.66], [-4.47, 2.69, 42.32], [-6.06, 0.94, 39.59], [-6.54, -9.66, 39.19], [-5.59, 0.94, 36.89], [-3.27, 2.4, 36.48], [-4.26, -3.91, 56.88], [-1.89, -2.43, 56.57], [-4.73, -3.94, 54.19], [-1.44, -2.42, 53.88], [-3.02, -4.18, 51.14], [-7.25, 3.39, 50.8], [-2.54, -4.17, 48.41], [-7.74, 3.37, 48.08], [-4.16, -3.87, 45.38], [-1.81, -2.36, 45.04], [-4.64, -3.87, 42.66], [-1.33, -2.35, 42.32], [-2.96, -4.1, 39.5], [-7.21, 3.42, 39.25], [-2.51, -4.1, 36.67], [-7.62, 3.41, 36.5], [-8.66, -2.91, 56.88], [-6.29, -1.42, 56.57], [-9.12, -2.93, 54.19], [-5.84, -1.41, 53.88], [-7.42, -3.17, 51.14], [-4.11, -1.65, 50.8], [-6.94, -3.16, 48.41], [-4.6, -1.67, 48.08], [-8.56, -2.86, 45.38], [-6.21, -1.35, 45.04], [-9.03, -2.86, 42.66], [-5.72, -1.34, 42.32], [-7.34, -3.12, 39.57], [-4.06, -1.59, 39.28], [-6.99, -3.15, 36.85], [-4.6, -1.68, 36.57], [-5.52, -7.94, 56.88], [-3.15, -6.46, 56.57], [-5.98, -7.97, 54.19], [-2.7, -6.45, 53.88], [-4.28, -8.21, 51.14], [-8.51, -0.64, 50.8], [-3.8, -8.2, 48.41], [-8.99, -0.66, 48.08], [-5.41, -7.9, 45.38], [-3.07, -6.39, 45.04], [-5.89, -7.9, 42.66], [-2.58, -6.38, 42.32], [-4.19, -8.17, 39.62], [-8.43, -0.56, 39.36], [-3.75, -8.11, 36.95], [-8.88, -0.67, 36.65], [-9.92, -6.93, 56.88], [-7.55, -5.45, 56.57], [-6.61, 5.12, 54.19], [-7.09, -5.44, 53.88], [-8.68, -7.2, 51.14], [-5.37, -5.68, 50.8], [-8.19, -7.19, 48.41], [-5.85, -5.7, 48.08], [-9.81, -6.89, 45.38], [-7.46, -5.38, 45.04], [-6.52, 5.19, 42.66], [-6.98, -5.37, 42.32], [-8.6, -7.18, 39.57], [-5.31, -5.62, 39.38], [-8.14, -7.14, 36.89], [-5.74, -5.67, 36.66]], "relaxed_positions_A": [[-6.6, -3.7, 7.12], [-6.59, -1.6, 7.79], [-4.71, -0.57, 8.21], [-4.71, -4.23, 8.76], [-6.6, -1.6, 10.74], [-6.6, -5.26, 11.2], [-4.71, -4.54, 12.27], [-4.71, -2.26, 12.36], [-4.71, -5.28, 14.42], [-4.71, -1.52, 14.51], [-6.6, -2.27, 15.59], [-6.6, -4.67, 16.08], [-4.71, -1.37, 17.91], [-4.71, -3.77, 18.39], [-6.6, -4.53, 19.48], [-6.6, -0.76, 19.56], [-6.6, -3.78, 21.63], [-6.6, -1.51, 21.72], [-4.71, -0.75, 22.8], [-4.71, -4.39, 23.28], [-6.6, -1.65, 25.12], [-6.6, -5.29, 25.6], [-4.71, -4.54, 26.69], [-4.71, -2.26, 26.77], [-4.71, -5.28, 28.84], [-4.71, -1.52, 28.92], [-6.59, -2.26, 30.0], [-6.59, -4.65, 30.44], [-4.69, -1.26, 32.4], [-4.57, -3.63, 33.05], [-6.54, -4.54, 33.38], [-6.61, -0.66, 34.0], [-6.6, 2.34, 7.12], [-6.59, 4.45, 7.79], [-8.48, -6.61, 8.21], [-4.71, 1.81, 8.76], [-6.6, 4.44, 10.74], [-6.6, 0.79, 11.2], [-4.71, 1.51, 12.27], [-8.48, -8.31, 12.36], [-4.71, 0.76, 14.42], [-8.48, -7.56, 14.51], [-6.6, 3.77, 15.59], [-6.6, 1.37, 16.08], [-8.48, -7.41, 17.91], [-4.71, 2.27, 18.39], [-6.6, 1.52, 19.48], [-6.6, 5.28, 19.56], [-6.6, 2.26, 21.63], [-6.6, 4.54, 21.72], [-8.48, -6.79, 22.8], [-4.71, 1.65, 23.28], [-6.6, 4.39, 25.12], [-6.6, 0.75, 25.6], [-4.71, 1.51, 26.69], [-8.48, -8.31, 26.77], [-4.71, 0.76, 28.84], [-8.48, -7.56, 28.92], [-6.6, 3.78, 29.99], [-6.6, 1.38, 30.44], [-8.5, -7.34, 32.28], [-4.66, 2.37, 32.9], [-6.63, 1.51, 33.42], [-10.36, -6.8, 33.95], [-2.83, -3.7, 7.12], [-2.82, -1.6, 7.79], [-0.94, -0.57, 8.21], [-8.48, 1.81, 8.76], [-2.83, -1.6, 10.74], [-2.83, -5.26, 11.2], [-8.48, 1.51, 12.27], [-0.94, -2.26, 12.36], [-8.48, 0.76, 14.42], [-0.94, -1.52, 14.51], [-2.83, -2.27, 15.59], [-2.83, -4.67, 16.08], [-0.94, -1.37, 17.91], [-8.48, 2.27, 18.39], [-2.83, -4.53, 19.48], [-2.83, -0.76, 19.56], [-2.83, -3.78, 21.63], [-2.83, -1.51, 21.72], [-0.94, -0.75, 22.8], [-8.48, 1.65, 23.28], [-2.83, -1.65, 25.12], [-2.83, -5.29, 25.6], [-8.48, 1.51, 26.69], [-0.94, -2.26, 26.77], [-8.48, 0.76, 28.84], [-0.94, -1.52, 28.92], [-2.83, -2.24, 29.99], [-2.82, -4.61, 30.54], [-0.96, -1.25, 32.36], [-8.59, 2.4, 32.95], [-2.79, -4.46, 34.22], [-2.82, -0.64, 34.02], [-6.6, -9.74, 7.12], [-6.59, -7.64, 7.79], [-4.71, -6.61, 8.21], [-4.71, -10.28, 8.76], [-6.6, -7.64, 10.74], [-2.83, 0.79, 11.2], [-4.71, -10.58, 12.27], [-4.71, -8.31, 12.36], [-4.71, -11.33, 14.42], [-4.71, -7.56, 14.51], [-6.6, -8.31, 15.59], [-2.83, 1.37, 16.08], [-4.71, -7.41, 17.91], [-4.71, -9.82, 18.39], [-2.83, 1.52, 19.48], [-6.6, -6.8, 19.56], [-2.83, 2.26, 21.63], [-6.6, -7.55, 21.72], [-4.71, -6.79, 22.8], [-4.71, -10.43, 23.28], [-6.6, -7.69, 25.12], [-2.83, 0.75, 25.6], [-4.71, -10.58, 26.69], [-4.71, -8.31, 26.77], [-4.71, -11.33, 28.84], [-4.71, -7.56, 28.92], [-6.59, -8.3, 30.0], [-2.83, 1.4, 30.49], [-4.69, -7.34, 32.35], [-4.69, -9.72, 33.01], [-2.81, 1.63, 33.97], [-6.61, -6.72, 33.9], [-10.37, -3.7, 7.12], [-2.82, -7.64, 7.79], [-8.48, -0.57, 8.21], [-8.48, -4.23, 8.76], [-2.83, -7.64, 10.74], [-10.36, -5.26, 11.2], [-8.48, -4.54, 12.27], [-8.48, -2.26, 12.36], [-8.48, -5.28, 14.42], [-8.48, -1.52, 14.51], [-2.83, -8.31, 15.59], [-10.36, -4.67, 16.08], [-8.48, -1.37, 17.91], [-8.48, -3.77, 18.39], [-10.36, -4.53, 19.48], [-2.83, -6.8, 19.56], [-10.36, -3.78, 21.63], [-2.83, -7.55, 21.72], [-8.48, -0.75, 22.8], [-8.48, -4.39, 23.28], [-2.83, -7.69, 25.12], [-10.36, -5.29, 25.6], [-8.48, -4.54, 26.69], [-8.48, -2.26, 26.77], [-8.48, -5.28, 28.84], [-8.48, -1.52, 28.92], [-2.83, -8.29, 30.0], [-10.36, -4.63, 30.49], [-8.47, -1.26, 32.36], [-8.51, -3.65, 32.92], [-10.34, -4.55, 33.86], [-2.81, -6.72, 33.97], [-3.04, 0.14, 56.9], [-4.44, -10.47, 56.59], [-3.5, 0.11, 54.2], [-3.99, -10.46, 53.89], [-1.8, -0.13, 51.16], [-9.8, -4.65, 50.82], [-1.32, -0.12, 48.43], [-10.28, -4.67, 48.09], [-2.94, 0.18, 45.4], [-4.36, -10.4, 45.06], [-3.41, 0.18, 42.68], [-3.87, -10.38, 42.34], [-1.68, -0.1, 39.61], [-9.7, -4.62, 39.26], [-1.16, -0.06, 36.94], [-10.2, -4.57, 36.59], [-7.44, 1.14, 56.9], [-5.07, 2.63, 56.59], [-7.9, 1.12, 54.2], [-4.62, 2.63, 53.89], [-6.2, 0.88, 51.16], [-6.66, -9.69, 50.82], [-5.72, 0.89, 48.43], [-3.37, 2.38, 48.09], [-7.33, 1.19, 45.4], [-4.99, 2.69, 45.06], [-7.81, 1.19, 42.68], [-4.5, 2.71, 42.34], [-6.07, 0.93, 39.63], [-6.56, -9.65, 39.19], [-5.61, 0.95, 36.92], [-3.3, 2.4, 36.51], [-4.3, -3.89, 56.9], [-1.93, -2.41, 56.59], [-4.76, -3.92, 54.2], [-1.48, -2.4, 53.89], [-3.06, -4.16, 51.16], [-7.28, 3.41, 50.82], [-2.57, -4.15, 48.43], [-7.77, 3.39, 48.09], [-4.19, -3.85, 45.4], [-1.84, -2.34, 45.06], [-4.67, -3.85, 42.68], [-1.36, -2.33, 42.34], [-2.98, -4.12, 39.54], [-7.22, 3.44, 39.28], [-2.51, -4.1, 36.69], [-7.61, 3.4, 36.55], [-8.7, -2.88, 56.9], [-6.32, -1.4, 56.59], [-9.16, -2.91, 54.2], [-5.87, -1.39, 53.89], [-7.46, -3.15, 51.16], [-4.14, -1.63, 50.82], [-6.97, -3.14, 48.43], [-4.63, -1.65, 48.09], [-8.59, -2.84, 45.4], [-6.24, -1.33, 45.06], [-9.07, -2.84, 42.68], [-5.76, -1.32, 42.34], [-7.35, -3.12, 39.58], [-4.06, -1.6, 39.28], [-6.98, -3.15, 36.87], [-4.59, -1.69, 36.59], [-5.55, -7.92, 56.9], [-3.18, -6.44, 56.59], [-6.02, -7.95, 54.2], [-2.73, -6.43, 53.89], [-4.31, -8.19, 51.16], [-8.54, -0.62, 50.82], [-3.83, -8.18, 48.43], [-9.03, -0.64, 48.09], [-5.45, -7.87, 45.4], [-3.1, -6.37, 45.06], [-5.93, -7.88, 42.68], [-2.62, -6.36, 42.34], [-4.22, -8.17, 39.66], [-8.44, -0.55, 39.36], [-3.77, -8.11, 36.99], [-8.88, -0.68, 36.66], [-9.95, -6.91, 56.9], [-7.58, -5.43, 56.59], [-6.64, 5.14, 54.2], [-7.13, -5.42, 53.89], [-8.71, -7.18, 51.16], [-5.4, -5.66, 50.82], [-8.23, -7.17, 48.43], [-5.89, -5.68, 48.09], [-9.85, -6.87, 45.4], [-7.5, -5.36, 45.06], [-6.55, 5.22, 42.68], [-7.02, -5.35, 42.34], [-8.62, -7.18, 39.6], [-5.33, -5.62, 39.39], [-8.15, -7.14, 36.91], [-5.73, -5.68, 36.68]], "largest_force_eV_per_A": 0.015}, "run_times": ["structure search with the learned potential PET-MAD and D3 (256 atoms): 326 s on 16 vCPUs (AMD EPYC).", "r²SCAN+rVV10 potentials and edges of a bulk crystal in our DFT code, 2 runs (8 to 16 atoms): 7 to 18 s each on 16 vCPUs (AMD EPYC).", "HSE06 band edges of a bulk crystal in our DFT code, 2 runs (8 to 16 atoms): 11 to 15 s each on 16 vCPUs (AMD EPYC).", "r²SCAN+rVV10 relaxation of a slab in our DFT code, 5 runs (96 to 256 atoms): 149 to 1,101 s each on 16 vCPUs (AMD EPYC).", "r²SCAN+rVV10 single point of a slab in our DFT code, 2 runs (256 atoms): 562 to 692 s each on 60 vCPUs (Intel Xeon).", "r²SCAN+rVV10 single point of a slab in our DFT code, 3 runs (96 to 160 atoms): 102 to 461 s each on 16 vCPUs (AMD EPYC, Intel Xeon)."]}